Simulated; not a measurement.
{"reaction": "WF6 + (CH3)2NNH2 → W(CH3N(CH3)NH)F5 + HF", "what": "Protolysis in the gas: the CH3N(CH3)NH of (CH3)2NNH2 takes the place of F on W, and that leaves with its H.", "about": "One reaction of two uncharged molecules in the gas. The first is a precursor for atomic layer or chemical vapour deposition, a fragment of one or the product of its earlier exchanges, and the other a co-reactant, etchant, by-product or radical that it may meet. Such reactions run where doses overlap, and are only analogues of those on a surface. The reaction was listed by rule, so the same pair may react faster in another way, and its molecules may never have been made. Each is taken as a monomer, though some, such as BH3 and many of Al's, dimerise. Formulas show which atoms are joined, and no multiple bonds.", "method": {"program": "PySCF 2.15.1, in Gaussian basis sets with density fitting. Elements beyond Kr have scalar-relativistic core potentials, and lighter ones no relativity.", "search": "The learned potential OrbMol-v2 searched each molecule's shapes, conformers and spins. It sought the path from random guesses with the bonds half made, and by drawing the free molecules together, and followed each saddle down on both sides. Isomers of one complex are taken to interconvert freely.", "structures": "The lowest few forms of each molecule and the lowest path's saddles were relaxed in ωB97X-D3(BJ), in def2-TZVP with def2-SVP on C and H. So were that path's intermediates, and the reactants' complex and the deepest one where the potential binds them by over 34 kJ/mol, in one whole spin. That functional also gave the harmonic vibrations (by finite differences), the dipoles, the Mayer bond orders and the Hirshfeld charges, whose free atoms are spherical, spin-restricted Hartree–Fock ones.", "energies": "Single points on those structures in def2-TZVPD, with no counterpoise correction. ωB97M-V is the main method, and each molecule has the spin that is lowest in it. Open shells are unrestricted, and so is a singlet saddle, pair's complex or molecule with a partly filled d shell, where ωB97X-D3(BJ) finds that lower. Those states were tested for stability only in that functional, from which the others start. The d⁰ molecules of Cr, Ru and Os were tested too, unless a doubt says otherwise, but are taken as open shells only where all four functionals prefer that by 8 kJ/mol or more, since exact exchange favours it. Other singlet molecules are restricted and untested. r²SCAN has no exact exchange, and usually puts barriers too low. Spin–orbit coupling is left out, but for the levels of free O, OH and halogen atoms, which are from separate first-order PBE0 runs in our DFT code.", "CCSD(T)": "On restricted Hartree–Fock orbitals with a frozen core, in def2-TZVPP, plus MP2's change on going to def2-QZVPP. It isn't extrapolated to a complete basis. Transition metals' outer s and p shells, and the d shells of Ga to Br and In to I, are correlated in these valence bases with no counterpoise correction, which overbinds their saddles and complexes (by up to 26 kJ/mol, or 39%, in a few tests in MP2).", "thermal_terms": "Ideal gases at 1 bar, of rigid rotors with unscaled harmonic vibrations, each in one conformer. The entropy of modes under about 100 cm⁻¹ is damped by Grimme's formula. All the methods share these terms.", "rates": "Transition-state theory from the free reactants over each saddle, with Eckart's tunnelling. That is in series with their meeting, as hard spheres 5 Å across, and with the products' parting, by detailed balance with such a meeting (or for a single product, with its falling apart at kT/h). They're forward rates, in the limit of high pressure, with any complex in a steady state. An error of 10 kJ/mol changes one eightfold at 300 °C. The shared entropies' error can be tenfold too, and isn't in the spread."}, "known_errors": ["Against measurements on small molecules, ωB97M-V missed three of our five marks. Its reaction enthalpies are off by 7 kJ/mol on average (8%) in 27 cases with no transition metal, which passed, and by 20 (24%) in 14 with one, which missed. Its 16 rates of abstraction are off threefold on average, which passed. Its 12 other rates are off twentyfold, and their changes between like cases by 106%, which missed. The worst are its only two of transition metals: Ti(NMe2)4 with NH3 is ten million times too slow, for no known reason, and Fe(CO)4 with H2, which changes spin, 20,000 times too fast. Its 20 activation energies are off by 7 kJ/mol (42%), which missed. In that order CCSD(T), which lacks that Ti case, is off by 6%, 16%, elevenfold, eightfold and 21%. Four more cases have no calculated rate. Nearly all the rates are of silanes and germanes, and none is of Mo, W, Ru, Rh or Ir, nor of an exchange between centres, a silylation, an addition to an oxo or a transfer of O.", "In 47 random cases with a rate, most of them small, a separate search from other random starts gave one over ten times higher in 1 (2%), by 300,000 times, and over ten times lower in 2.", "DFT refines only the potential's lowest saddle for a stage, unless that fails. "], "molecules": {"WF6": {"spin": "singlet", "reacting_bonds": ["W–F 1.84 Å, order 1.09"], "charges_e": ["W +0.99"], "dipole_D": 0.0, "symmetry_number": 24}, "(CH3)2NNH2": {"spin": "singlet", "reacting_bonds": ["H–N 1.01 Å, order 0.99"], "dipole_D": 1.7, "symmetry_number": 1}, "W(CH3N(CH3)NH)F5": {"spin": "singlet", "reacting_bonds": ["W–N 1.96 Å, order 1.05; summed over that group's 2 donor atoms, 1.63"], "charges_e": ["W +0.83"], "dipole_D": 7.93, "symmetry_number": 1}, "HF": {"spin": "singlet", "reacting_bonds": ["H–F 0.93 Å, order 0.97"], "dipole_D": 1.9, "symmetry_number": 1}}, "reaction_enthalpy_at_298_K_kJ_mol": {"ωB97M-V": -8.5, "PW6B95-D3(BJ)": -16.4, "PBE0-D3(BJ)": -11.5, "r²SCAN-D4": 0.0, "CCSD(T)": -29.3, "range": "29.3 kJ/mol, 223% of their mean size", "signs": "too near zero to tell"}, "of_which_zero_point_kJ_mol": -7.4, "reaction_entropy_at_298_K_J_mol_K": -15.2, "ωB97M-V_reaction_free_energy_at_1_bar_kJ_mol": {"100 °C": -2.5, "200 °C": -0.7, "300 °C": 0.9, "400 °C": 2.4}, "paths": [{"whole_spin": "singlet", "tries": 128, "path": "The lowest found. A lower one may exist.", "stages": [{"saddle_between": "the reactants' complex and the products' complex, by descents on the potential, whose saddle is like this one", "imaginary_mode_cm-1": "838i", "enthalpy_over_the_free_reactants_at_298_K_kJ_mol": {"ωB97M-V": 63.5, "PW6B95-D3(BJ)": 55.8, "PBE0-D3(BJ)": 59.5, "r²SCAN-D4": 52.0, "range": "11.5 kJ/mol, 20% of their mean size", "signs": "agree"}, "of_which_zero_point_kJ_mol": -1.2, "entropy_at_298_K_J_mol_K": -186.7, "parting": ["W–F 2.24 Å, order 0.44", "H–N 1.24 Å, order 0.47"], "forming": ["W–N 2.12 Å, order 0.73; summed over that group's 2 donor atoms, 1.21", "H–F 1.18 Å, order 0.46"], "charge_on_the_first_reactants_atoms_e": -0.43, "structure_Å": "W 0.00 0.00 0.00; F 0.32 1.66 0.86; F -1.73 -0.63 0.03; F 0.22 -0.71 -2.12; F -0.05 -0.39 1.84; F -0.86 1.26 -1.12; F 0.49 -1.81 -0.04; C 3.04 -1.15 -0.26; H 2.53 -1.75 -1.01; H 3.14 -1.75 0.66; H 4.03 -0.84 -0.62; N 2.25 0.05 0.07; C 2.99 0.95 0.97; H 3.95 1.22 0.51; H 2.39 1.84 1.18; H 3.16 0.41 1.91; N 1.70 0.67 -1.08; H 1.84 1.67 -1.13; H 1.18 -0.06 -1.94"}], "lowest_complexes_found": [{"what": "the reactants' complex", "enthalpy_over_the_free_reactants_at_298_K_kJ_mol": {"ωB97M-V": -48.8, "PW6B95-D3(BJ)": -51.6, "PBE0-D3(BJ)": -41.9, "r²SCAN-D4": -54.1, "range": "12.2 kJ/mol, 25% of their mean size", "signs": "agree"}, "entropy_at_298_K_J_mol_K": -183.6, "parting": ["W–F 1.88 Å, order 0.96", "H–N 1.02 Å, order 0.97"], "forming": ["W–N 2.41 Å, order 0.46; summed over that group's 2 donor atoms, 0.51", "H–F 2.08 Å, order 0.00"], "charge_on_the_first_reactants_atoms_e": -0.25}]}], "rates": {"°C": [100, 200, 300, 400], "log10_rate_constant_cm3_per_molecule_and_s": {"ωB97M-V": [-24.9, -22.9, -21.6, -20.6], "PW6B95-D3(BJ)": [-23.8, -22.1, -20.9, -20.0], "PBE0-D3(BJ)": [-24.3, -22.5, -21.2, -20.3], "r²SCAN-D4": [-23.3, -21.7, -20.6, -19.7], "range": [1.6, 1.2, 1.0, 0.9]}, "ωB97M-V_log10_chance_per_collision": [-15.4, -13.5, -12.2, -11.3], "ωB97M-V_limited_at_300_°C_by": "a saddle", "ωB97M-V_tunnelling_factor_at_the_highest_saddle": [1.6, 1.3, 1.2, 1.2]}, "run_times": ["search over shapes, conformers and spins, with the learned potential OrbMol-v2, 4 runs (2 to 17 atoms): 12 to 57 s each on 4 vCPUs (AMD EPYC, Intel Xeon).", "ωB97X-D3(BJ) relaxations and vibrations, and single points in four functionals, in PySCF (7 atoms): 278 s on 8 vCPUs (AMD EPYC).", "ωB97X-D3(BJ) relaxations and vibrations, and single points in four functionals, in PySCF, 2 runs (2 to 12 atoms): 10 to 291 s each on 4 vCPUs (AMD EPYC).", "ωB97X-D3(BJ) relaxations and vibrations, and single points in four functionals, in PySCF (17 atoms): 1,387 s on 16 vCPUs (AMD EPYC).", "search for a reaction's path, with the learned potential OrbMol-v2, 2 runs (19 atoms): 489 to 691 s each on 16 vCPUs (AMD EPYC).", "ωB97X-D3(BJ) saddle search and vibrations, and single points in four functionals, in PySCF (19 atoms): 1,663 s on 16 vCPUs (AMD EPYC).", "ωB97X-D3(BJ) relaxation of a complex, its vibrations, and single points in four functionals, in PySCF (19 atoms): 1,713 s on 16 vCPUs (Intel Xeon).", "CCSD(T) in a triple-zeta basis, and MP2 in that and a quadruple-zeta one, in PySCF (7 atoms): 630 s on 16 vCPUs (AMD EPYC).", "CCSD(T) in a triple-zeta basis, and MP2 in that and a quadruple-zeta one, in PySCF (12 atoms): 357 s on 8 vCPUs (AMD EPYC).", "CCSD(T) in a triple-zeta basis, and MP2 in that and a quadruple-zeta one, in PySCF (17 atoms): 6,594 s on 32 vCPUs (Intel Xeon).", "CCSD(T) in a triple-zeta basis, and MP2 in that and a quadruple-zeta one, in PySCF (2 atoms): 4 s on 4 vCPUs (AMD EPYC)."]}